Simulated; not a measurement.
{"formula": "BaRuPoO6", "space_group": "P312", "property": "magnetic ground state among collinear orders", "method": {"name": "r²SCAN", "program": "dft", "known_error": "On insulators without a U in our tests, it told rightly whether a magnet has a net moment or is an antiferromagnet in 124 of 135, missed measured ordered moments by 0.4 μB on average, and gave an order to 9 of 22 that really have none."}, "notes": ["The moments are spins alone, and a site's is that within a sphere whose radius is about 0.4 of its atom's shortest bond. That holds only a third to three quarters of a 4d or 5d ion's spin.", "The values with spin–orbit coupling rest on a further run, with no atom moved and the spins started along c. All the others leave it out.", "Nearly all the compounds of Po from which the hull is built are copies of like elements' compounds, so a missing competing phase is likelier than usual.", "The magnetic orders were compared without spin–orbit coupling, which is strong on Ru, and can change which is lowest."], "caution": "Some of these results are doubtful; see the notes after them.", "values": {"magnetic_order": "antiferromagnetic", "kind_of_order_is_decided_in_this_method": true, "net_moment_μB_per_formula_unit": 0.0, "site_moments_μB": {"Ru": [1.31, -1.31], "Po": [0.04, -0.04], "O": [0.03, -0.03]}, "with_spin_orbit": {"sizes_of_spin_moments_μB": {"Ru": 1.31}}, "without_it_on_the_same_k_points": {"sizes_of_spin_moments_μB": {"Ru": 1.32}}, "list_of_orders": [{"order": "the ground state's order (spins opposed in none of the Ru–Ru pairs at 5.46 Å and all at 5.73 Å)", "energy_meV_per_magnetic_atom": -1.9}, {"order": "spins opposed in none of the Ru–Ru pairs at 5.46 Å and half at 5.73 Å", "energy_meV_per_magnetic_atom": -0.9}, {"order": "parallel spins", "energy_meV_per_magnetic_atom": 0}, {"order": "spins opposed in 1/3 of the Ru–Ru pairs at 5.46 Å and all at 5.73 Å", "energy_meV_per_magnetic_atom": 93}]}, "structure": {"cell": {"a": 5.456, "c": 5.726}, "sites": [["Ba", "1a", 0, 0, 0], ["Ru", "1d", "1/3", "2/3", 0.5], ["Po", "1f", "2/3", "1/3", 0.5], ["O", "6l", 0.0267, 0.3883, 0.6942]], "relaxed_in": "r²SCAN", "starting_structure": "a guess, made by putting other elements into another crystal's structure, with its cell estimated from like compounds, by learned potentials and a fit to DFT's volumes"}, "ground_state": {"method": "r²SCAN", "program": "dft", "energy_above_hull_meV_per_atom": 18}, "notes_on_the_results": {"notes": ["By their coarse meshes of k-points, the list's energies can be several meV off.", "Spins are parallel out to 5.46 Å, and opposed in all of the Ru–Ru pairs at 5.73 Å and in all at 7.91 Å. The spins form alternating (001) layers, 5.7 Å apart.", "This is the lowest state found from seven collinear starts. The list's distances and energies, per Ru, are from rougher runs with fewer k-points, on the structure relaxed from parallel spins. With the full k-points, and relaxed only where that promised a gain, this state lies 2.0 meV per Ru below parallel spins. Relaxing this order promised next to no gain, so its structure is the one to which the parallel start relaxed. The list leaves out further states, from +198 up.", "Without a U, the gap in r²SCAN of a compound with moments on an open d shell can be several times too narrow."]}}